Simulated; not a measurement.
{"formula": "Sr6Sc2Al4O15", "space_group": "C2", "property": "elastic stiffness", "method": {"name": "r²SCAN, from the stresses under strains of about 1% with the atoms relaxed, at 0 K", "program": "dft", "known_error": "In our tests of r²SCAN on semiconductors and insulators without moments, the bulk modulus was typically 6% from the measured one (167 crystals), and the shear modulus 4%, mostly too high (57)."}, "notes": ["The constants are the independent ones, in Voigt's notation, with x along a and y in the plane of a and b.", "The first three moduli are a polycrystal's, as Hill's means of Reuss's and Voigt's bounds, and they give the sound speeds and the Debye temperature. The hydrostatic bulk modulus is a single crystal's, in the limit of zero pressure. The minimum conductivity is Cahill's estimate of what vibrations alone would carry in the same solid fully disordered, at high temperature, and isn't the crystal's.", "An elastically stable crystal can still have unstable vibrations.", "The remaining notes are on the crystal's structure and ground state.", "The gap in r²SCAN is typically 20 to 30% too narrow, by our tests."], "values": {"bulk_modulus_GPa": 116, "shear_modulus_GPa": 68.6, "young_modulus_GPa": 172, "poisson_ratio": 0.25, "elastically_stable": true, "elastic_constants_GPa": {"C11": 191, "C12": 59.2, "C13": 91.4, "C22": 218, "C23": 67.5, "C33": 202, "C44": 75.5, "C55": 79.9, "C66": 61.4, "C15": -3.3, "C25": 3.2, "C35": -2.1, "C46": 1.8}, "density_g_per_cm3": 4.37, "hydrostatic_bulk_modulus_GPa": 116, "bulk_modulus_bounds_GPa": [116, 116], "shear_modulus_bounds_GPa": [67.6, 69.6], "universal_anisotropy_index": 0.15, "bulk_over_shear_modulus": 1.7, "young_moduli_along_x_y_z_GPa": [145, 190, 150], "linear_compressibilities_along_x_y_z_per_TPa": [3.09, 2.94, 2.58], "longitudinal_sound_speed_km_per_s": 6.89, "transverse_sound_speed_km_per_s": 3.96, "mean_sound_speed_km_per_s": 4.4, "debye_temperature_K": 549, "minimum_lattice_thermal_conductivity_W_per_m_K": 1.5}, "structure": {"cell": {"a": 17.215, "b": 5.626, "c": 7.559, "beta": 91.33}, "sites": [["Sr", "2a", 0, 0, 0], ["Sr", "2b", 0, 0.9401, 0.5], ["Sr", "4c", 0.1621, 0.5464, 0.9722], ["Sr", "4c", 0.1736, 0.5268, 0.4983], ["Sc", "4c", 0.1583, 0.0263, 0.2489], ["Al", "4c", 0.0153, 0.5007, 0.2283], ["Al", "4c", 0.1923, 0.0352, 0.7552], ["O", "2a", 0, 0.4846, 0], ["O", "4c", 0.0549, 0.2225, 0.2779], ["O", "4c", 0.0707, 0.6064, 0.6894], ["O", "4c", 0.0874, 0.7222, 0.2537], ["O", "4c", 0.1401, 0.03, 0.9535], ["O", "4c", 0.1616, 0.0296, 0.5303], ["O", "4c", 0.2383, 0.3012, 0.2278], ["O", "4c", 0.2472, 0.3006, 0.7664]], "relaxed_in": "r²SCAN", "starting_structure": "a guess, made by putting other elements into another crystal's structure, and relaxing or resizing it with learned potentials"}, "ground_state": {"method": "r²SCAN", "program": "dft", "energy_above_hull_meV_per_atom": 0, "magnetic_order": "none"}, "run_times": {"this_property": ["r²SCAN relaxation in a fixed cell for the elastic constants, 9 runs (27 atoms, 50 k-points): from 17 s (3 steps) to 59 s (4 steps) on 16 vCPUs, summing to 4.8 min."]}}